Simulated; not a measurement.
{"series": "Wet etching by HF₂⁻, with 3 further water molecules: Si(SiH₃)–SiH₃, with H or OH on the centre", "what_changes": "the number of OH groups on the centre", "about": "These values are gathered from the members' own records, and the series may have further members that aren't given here. A pair of members is compared in the methods that have both. The methods disagree on it if two put it in opposite orders, each by more than any stated margin, and it's otherwise too close to tell if one is within that margin. Signs are counted likewise. A percentage is null where the mean size is within the margin. Agreement between methods doesn't show that they're right.", "quantities": [{"quantity": "the free-energy barrier at 25 °C, in kJ/mol, as the largest rise from the separate reactants, their complex or an intermediate", "methods_and_checks": ["Each cluster is a free molecule, whose name gives the bond that breaks after a dash, or as atoms 1 and 2 of its SMILES, and one step's rate isn't a film's etch rate. The functionals' values are def2-TZVPD single points by PySCF 2.15.1, in SMD water unless another continuum is named, on B3LYP-D4's structures, which a learned potential proposed, and with B3LYP-D4's vibrations. Any CCSD(T) is Psi4 1.11's DLPNO, with MP2's correction to the basis limit and ωB97M-V's solvation. The separate reactants are the cluster alone, and the etchant with its waters, each at 1 mol/L but for water, which is pure. Every method's barrier is along the path whose top is the lowest found by ωB97M-V, though it may start from a minimum beside that path, and every method's highest free energy is on that same path, which needn't be the lowest by the other methods. These calculations missed their check against measurements. ωB97M-V's barriers are 13 kJ/mol (17%) off on average for molecules in water, and order 49 of 53 clearly different pairs rightly, but its differences are about as far off as the measured ones are large. Against films' etch rates it's 27 kJ/mol (30%) off for Si, Ge and their compounds, and 44 (54%) too low for metals' oxides. It orders only 24 of 35 clear pairs of films rightly, and wrongly makes nitride faster than silica in dilute HF, and Ge slower than Si in H₂O₂."], "members": [{"member": "SiH₂(SiH₃)–SiH₃", "note": "Associative. Its record lists a doubt.", "ωB97M-V": 114.3, "PBE0-D3(BJ)": 123.4, "r²SCAN-D4": 115.2, "LC-ωPBE-D3(BJ)": 137.8, "CCSD(T)": 131.1, "ωB97M-V in C-PCM": 109.8}, {"member": "SiH(SiH₃)(OH)–SiH₃", "note": "Associative.", "ωB97M-V": 70.8, "PBE0-D3(BJ)": 71.6, "r²SCAN-D4": 65.7, "LC-ωPBE-D3(BJ)": 90.9, "CCSD(T)": 86.7, "ωB97M-V in C-PCM": 65.8}, {"member": "Si(SiH₃)(OH)₂–SiH₃", "note": "Associative.", "ωB97M-V": 56.5, "PBE0-D3(BJ)": 58.7, "r²SCAN-D4": 50.3, "LC-ωPBE-D3(BJ)": 80.8, "CCSD(T)": 69.4, "ωB97M-V in C-PCM": 48.9}], "agreement": {"margin": 4.0, "all methods": {"on_each_member's_sign": {"agree": 3, "disagree": 0}, "on_each_pair's_order": {"agree": 3, "disagree": 0}}, "PBE0-D3(BJ) against ωB97M-V": {"on_each_member's_sign": {"agree": 3, "disagree": 0}, "on_each_pair's_order": {"agree": 3, "disagree": 0}, "mean_difference": 4.03, "mean_absolute_difference_as_percent_of_the_mean_size": 5.0, "mean_absolute_difference_in_changes_between_members_as_percent_of_their_mean_size": 14.4}, "r²SCAN-D4 against ωB97M-V": {"on_each_member's_sign": {"agree": 3, "disagree": 0}, "on_each_pair's_order": {"agree": 3, "disagree": 0}, "mean_difference": -3.47, "mean_absolute_difference_as_percent_of_the_mean_size": 5.0, "mean_absolute_difference_in_changes_between_members_as_percent_of_their_mean_size": 12.3}, "LC-ωPBE-D3(BJ) against ωB97M-V": {"on_each_member's_sign": {"agree": 3, "disagree": 0}, "on_each_pair's_order": {"agree": 3, "disagree": 0}, "mean_difference": 22.6, "mean_absolute_difference_as_percent_of_the_mean_size": 28.1, "mean_absolute_difference_in_changes_between_members_as_percent_of_their_mean_size": 7.3}, "CCSD(T) against ωB97M-V": {"on_each_member's_sign": {"agree": 3, "disagree": 0}, "on_each_pair's_order": {"agree": 3, "disagree": 0}, "mean_difference": 15.2, "mean_absolute_difference_as_percent_of_the_mean_size": 18.9, "mean_absolute_difference_in_changes_between_members_as_percent_of_their_mean_size": 6.7}, "ωB97M-V in C-PCM against ωB97M-V": {"on_each_member's_sign": {"agree": 3, "disagree": 0}, "on_each_pair's_order": {"agree": 3, "disagree": 0}, "mean_difference": -5.7, "mean_absolute_difference_as_percent_of_the_mean_size": 7.1, "mean_absolute_difference_in_changes_between_members_as_percent_of_their_mean_size": 5.4}}}, {"quantity": "the path's highest free energy above the separate reactants at 25 °C, in kJ/mol", "methods_and_checks": ["Each cluster is a free molecule, whose name gives the bond that breaks after a dash, or as atoms 1 and 2 of its SMILES, and one step's rate isn't a film's etch rate. The functionals' values are def2-TZVPD single points by PySCF 2.15.1, in SMD water unless another continuum is named, on B3LYP-D4's structures, which a learned potential proposed, and with B3LYP-D4's vibrations. Any CCSD(T) is Psi4 1.11's DLPNO, with MP2's correction to the basis limit and ωB97M-V's solvation. The separate reactants are the cluster alone, and the etchant with its waters, each at 1 mol/L but for water, which is pure. Every method's barrier is along the path whose top is the lowest found by ωB97M-V, though it may start from a minimum beside that path, and every method's highest free energy is on that same path, which needn't be the lowest by the other methods. These calculations missed their check against measurements. ωB97M-V's barriers are 13 kJ/mol (17%) off on average for molecules in water, and order 49 of 53 clearly different pairs rightly, but its differences are about as far off as the measured ones are large. Against films' etch rates it's 27 kJ/mol (30%) off for Si, Ge and their compounds, and 44 (54%) too low for metals' oxides. It orders only 24 of 35 clear pairs of films rightly, and wrongly makes nitride faster than silica in dilute HF, and Ge slower than Si in H₂O₂."], "members": [{"member": "SiH₂(SiH₃)–SiH₃", "ωB97M-V": 114.3, "PBE0-D3(BJ)": 123.4, "r²SCAN-D4": 115.2, "LC-ωPBE-D3(BJ)": 137.8, "CCSD(T)": 131.1, "ωB97M-V in C-PCM": 109.8}, {"member": "SiH(SiH₃)(OH)–SiH₃", "ωB97M-V": 70.8, "PBE0-D3(BJ)": 71.6, "r²SCAN-D4": 65.7, "LC-ωPBE-D3(BJ)": 90.9, "CCSD(T)": 86.7, "ωB97M-V in C-PCM": 65.8}, {"member": "Si(SiH₃)(OH)₂–SiH₃", "ωB97M-V": 56.5, "PBE0-D3(BJ)": 58.7, "r²SCAN-D4": 50.3, "LC-ωPBE-D3(BJ)": 80.8, "CCSD(T)": 69.4, "ωB97M-V in C-PCM": 48.9}], "agreement": {"margin": 4.0, "all methods": {"on_each_member's_sign": {"agree": 3, "disagree": 0}, "on_each_pair's_order": {"agree": 3, "disagree": 0}}, "PBE0-D3(BJ) against ωB97M-V": {"on_each_member's_sign": {"agree": 3, "disagree": 0}, "on_each_pair's_order": {"agree": 3, "disagree": 0}, "mean_difference": 4.03, "mean_absolute_difference_as_percent_of_the_mean_size": 5.0, "mean_absolute_difference_in_changes_between_members_as_percent_of_their_mean_size": 14.4}, "r²SCAN-D4 against ωB97M-V": {"on_each_member's_sign": {"agree": 3, "disagree": 0}, "on_each_pair's_order": {"agree": 3, "disagree": 0}, "mean_difference": -3.47, "mean_absolute_difference_as_percent_of_the_mean_size": 5.0, "mean_absolute_difference_in_changes_between_members_as_percent_of_their_mean_size": 12.3}, "LC-ωPBE-D3(BJ) against ωB97M-V": {"on_each_member's_sign": {"agree": 3, "disagree": 0}, "on_each_pair's_order": {"agree": 3, "disagree": 0}, "mean_difference": 22.6, "mean_absolute_difference_as_percent_of_the_mean_size": 28.1, "mean_absolute_difference_in_changes_between_members_as_percent_of_their_mean_size": 7.3}, "CCSD(T) against ωB97M-V": {"on_each_member's_sign": {"agree": 3, "disagree": 0}, "on_each_pair's_order": {"agree": 3, "disagree": 0}, "mean_difference": 15.2, "mean_absolute_difference_as_percent_of_the_mean_size": 18.9, "mean_absolute_difference_in_changes_between_members_as_percent_of_their_mean_size": 6.7}, "ωB97M-V in C-PCM against ωB97M-V": {"on_each_member's_sign": {"agree": 3, "disagree": 0}, "on_each_pair's_order": {"agree": 3, "disagree": 0}, "mean_difference": -5.7, "mean_absolute_difference_as_percent_of_the_mean_size": 7.1, "mean_absolute_difference_in_changes_between_members_as_percent_of_their_mean_size": 5.4}}}]}